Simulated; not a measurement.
{"series": "Wet etching by HF₂⁻ with NH₄⁺, with 3 further water molecules: SiF₃ bound to N", "what_changes": "the group that leaves", "about": "These values are gathered from the members' own records, and the series may have further members that aren't given here. A pair of members is compared in the methods that have both. The methods disagree on it if two put it in opposite orders, each by more than any stated margin, and it's otherwise too close to tell if one is within that margin. Signs are counted likewise. A percentage is null where the mean size is within the margin. Agreement between methods doesn't show that they're right.", "quantities": [{"quantity": "the free-energy barrier at 25 °C, in kJ/mol, as the largest rise from the separate reactants, their complex or an intermediate", "methods_and_checks": ["Each cluster is a free molecule, whose name gives the bond that breaks after a dash, or as atoms 1 and 2 of its SMILES, and one step's rate isn't a film's etch rate. The functionals' values are def2-TZVPD single points by PySCF 2.15.1, in SMD water unless another continuum is named, on B3LYP-D4's structures, which a learned potential proposed, and with B3LYP-D4's vibrations. Any CCSD(T) is Psi4 1.11's DLPNO, with MP2's correction to the basis limit and ωB97M-V's solvation. The separate reactants are the cluster alone, and the etchant with its waters, each at 1 mol/L but for water, which is pure. Every method's barrier is along the path whose top is the lowest found by ωB97M-V, though it may start from a minimum beside that path, and every method's highest free energy is on that same path, which needn't be the lowest by the other methods. These calculations missed their check against measurements. ωB97M-V's barriers are 13 kJ/mol (17%) off on average for molecules in water, and order 49 of 53 clearly different pairs rightly, but its differences are about as far off as the measured ones are large. Against films' etch rates it's 27 kJ/mol (30%) off for Si, Ge and their compounds, and 44 (54%) too low for metals' oxides. It orders only 24 of 35 clear pairs of films rightly, and wrongly makes nitride faster than silica in dilute HF, and Ge slower than Si in H₂O₂.", "The etchant's parts start together, and the cost of bringing them together from a dilute bath is left out."], "members": [{"member": "SiF₃–NHSiH₃", "note": "Associative. Its zero leaves out the coming together of HF₂⁻ and NH₄⁺ from a dilute bath, whose free energy is +11 kJ/mol by ωB97M-V at 1 mol/L, from three waters round each. Its record lists a doubt.", "ωB97M-V": 33.6, "PBE0-D3(BJ)": 32.1, "r²SCAN-D4": 34.2, "LC-ωPBE-D3(BJ)": 37.6, "ωB97M-V in C-PCM": 37.5}, {"member": "SiF₃–N(SiH₃)₂", "note": "Associative. Its zero leaves out the coming together of HF₂⁻ and NH₄⁺ from a dilute bath, whose free energy is +11 kJ/mol by ωB97M-V at 1 mol/L, from three waters round each. Its record lists a doubt.", "ωB97M-V": 28.6, "PBE0-D3(BJ)": 36.5, "r²SCAN-D4": 28.8, "LC-ωPBE-D3(BJ)": 33.0, "ωB97M-V in C-PCM": 35.2}], "agreement": {"margin": 4.0, "all methods": {"on_each_member's_sign": {"agree": 2, "disagree": 0}, "on_each_pair's_order": {"agree": 0, "disagree": 1}}, "PBE0-D3(BJ) against ωB97M-V": {"on_each_member's_sign": {"agree": 2, "disagree": 0}, "on_each_pair's_order": {"agree": 0, "disagree": 1}, "mean_difference": 3.2, "mean_absolute_difference_as_percent_of_the_mean_size": 15.1, "mean_absolute_difference_in_changes_between_members_as_percent_of_their_mean_size": 188.0}, "r²SCAN-D4 against ωB97M-V": {"on_each_member's_sign": {"agree": 2, "disagree": 0}, "on_each_pair's_order": {"agree": 1, "disagree": 0}, "mean_difference": 0.4, "mean_absolute_difference_as_percent_of_the_mean_size": 1.3, "mean_absolute_difference_in_changes_between_members_as_percent_of_their_mean_size": 8.0}, "LC-ωPBE-D3(BJ) against ωB97M-V": {"on_each_member's_sign": {"agree": 2, "disagree": 0}, "on_each_pair's_order": {"agree": 1, "disagree": 0}, "mean_difference": 4.2, "mean_absolute_difference_as_percent_of_the_mean_size": 13.5, "mean_absolute_difference_in_changes_between_members_as_percent_of_their_mean_size": 8.0}, "ωB97M-V in C-PCM against ωB97M-V": {"on_each_member's_sign": {"agree": 2, "disagree": 0}, "on_each_pair's_order": {"agree": 0, "disagree": 0, "too_close_to_tell": 1}, "mean_difference": 5.25, "mean_absolute_difference_as_percent_of_the_mean_size": 16.9, "mean_absolute_difference_in_changes_between_members_as_percent_of_their_mean_size": 54.0}}}, {"quantity": "the path's highest free energy above the separate reactants at 25 °C, in kJ/mol", "methods_and_checks": ["Each cluster is a free molecule, whose name gives the bond that breaks after a dash, or as atoms 1 and 2 of its SMILES, and one step's rate isn't a film's etch rate. The functionals' values are def2-TZVPD single points by PySCF 2.15.1, in SMD water unless another continuum is named, on B3LYP-D4's structures, which a learned potential proposed, and with B3LYP-D4's vibrations. Any CCSD(T) is Psi4 1.11's DLPNO, with MP2's correction to the basis limit and ωB97M-V's solvation. The separate reactants are the cluster alone, and the etchant with its waters, each at 1 mol/L but for water, which is pure. Every method's barrier is along the path whose top is the lowest found by ωB97M-V, though it may start from a minimum beside that path, and every method's highest free energy is on that same path, which needn't be the lowest by the other methods. These calculations missed their check against measurements. ωB97M-V's barriers are 13 kJ/mol (17%) off on average for molecules in water, and order 49 of 53 clearly different pairs rightly, but its differences are about as far off as the measured ones are large. Against films' etch rates it's 27 kJ/mol (30%) off for Si, Ge and their compounds, and 44 (54%) too low for metals' oxides. It orders only 24 of 35 clear pairs of films rightly, and wrongly makes nitride faster than silica in dilute HF, and Ge slower than Si in H₂O₂.", "The etchant's parts start together, and the cost of bringing them together from a dilute bath is left out."], "members": [{"member": "SiF₃–NHSiH₃", "ωB97M-V": 29.9, "PBE0-D3(BJ)": 27.6, "r²SCAN-D4": 27.4, "LC-ωPBE-D3(BJ)": 27.6, "ωB97M-V in C-PCM": 34.4}, {"member": "SiF₃–N(SiH₃)₂", "ωB97M-V": 28.6, "PBE0-D3(BJ)": 36.5, "r²SCAN-D4": 28.8, "LC-ωPBE-D3(BJ)": 33.0, "ωB97M-V in C-PCM": 35.2}], "agreement": {"margin": 4.0, "all methods": {"on_each_member's_sign": {"agree": 2, "disagree": 0}, "on_each_pair's_order": {"agree": 0, "disagree": 0, "too_close_to_tell": 1}}, "PBE0-D3(BJ) against ωB97M-V": {"on_each_member's_sign": {"agree": 2, "disagree": 0}, "on_each_pair's_order": {"agree": 0, "disagree": 0, "too_close_to_tell": 1}, "mean_difference": 2.8, "mean_absolute_difference_as_percent_of_the_mean_size": 17.4, "mean_absolute_difference_in_changes_between_members_as_percent_of_their_mean_size": null}, "r²SCAN-D4 against ωB97M-V": {"on_each_member's_sign": {"agree": 2, "disagree": 0}, "on_each_pair's_order": {"agree": 0, "disagree": 0, "too_close_to_tell": 1}, "mean_difference": -1.15, "mean_absolute_difference_as_percent_of_the_mean_size": 4.6, "mean_absolute_difference_in_changes_between_members_as_percent_of_their_mean_size": null}, "LC-ωPBE-D3(BJ) against ωB97M-V": {"on_each_member's_sign": {"agree": 2, "disagree": 0}, "on_each_pair's_order": {"agree": 0, "disagree": 0, "too_close_to_tell": 1}, "mean_difference": 1.05, "mean_absolute_difference_as_percent_of_the_mean_size": 11.5, "mean_absolute_difference_in_changes_between_members_as_percent_of_their_mean_size": null}, "ωB97M-V in C-PCM against ωB97M-V": {"on_each_member's_sign": {"agree": 2, "disagree": 0}, "on_each_pair's_order": {"agree": 0, "disagree": 0, "too_close_to_tell": 1}, "mean_difference": 5.55, "mean_absolute_difference_as_percent_of_the_mean_size": 19.0, "mean_absolute_difference_in_changes_between_members_as_percent_of_their_mean_size": null}}}]}